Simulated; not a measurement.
{"formula": "Fr2NaLaAt6", "space_group": "Fm-3m", "property": "electric field gradients and quadrupole couplings", "method": {"name": "r²SCAN+rVV10", "program": "dft", "known_error": "In our tests on 74 crystals, 83 quadrupole couplings of various elements lay typically 10% from the measured ones, and within 25% four times in five, though small ones can be far off."}, "notes": ["The gradients are for atoms at rest. Vzz is the tensor's principal value of largest size.", "Spin–orbit coupling is left out, which can move the gradients at and beside At. In our tests it moved some heavy elements' by next to nothing, and Bi's in Bi₂Se₃ by over half.", "We haven't compared a gradient at At with measurement, so the known error doesn't cover it.", "The remaining notes are on the crystal's structure and ground state.", "Nearly all the compounds of At and Fr from which the hull is built are copies of like elements' compounds, so a missing competing phase is likelier than usual.", "Spin–orbit coupling, left out unless a result names it, is strong in At. In our r²SCAN tests it raised four astatides' formation energies by 0.2 eV per At atom, lowered KAtF₄'s by as much, and narrowed the astatides' gaps by up to 0.9 eV.", "The gap in r²SCAN+rVV10 is typically 20 to 30% too narrow, by our tests.", "With spin–orbit coupling a gap in r²SCAN+rVV10 is usually too narrow, so it needn't be nearer the real one than the gap without."], "values": {"sites": {"Fr": {"Vzz_1e21_V_per_m2": 0.0}, "Na": {"Vzz_1e21_V_per_m2": 0.0}, "La": {"Vzz_1e21_V_per_m2": 0.0}, "At": {"Vzz_1e21_V_per_m2": 17.6, "asymmetry": 0.0, "Vzz_axis": "along ⟨100⟩ (along its bonds to La and Na)"}}}, "structure": {"cell": {"a": 12.687}, "sites": [["Fr", "8c", 0.25, 0.25, 0.25], ["Na", "4a", 0, 0, 0], ["La", "4b", 0.5, 0.5, 0.5], ["At", "24e", 0.2472, 0, 0]], "relaxed_in": "r²SCAN+rVV10", "starting_structure": "a guess, made by putting other elements into another crystal's structure, with its cell estimated from like compounds, by learned potentials and a fit to DFT's volumes"}, "ground_state": {"method": "r²SCAN+rVV10", "program": "dft", "energy_above_hull_meV_per_atom": 26, "magnetic_order": "none"}, "notes_on_the_results": {"notes": ["Among the atoms of At, Vzz lies along 3 different directions.", "By Löwdin's projections, At's p orbital along the axis of Vzz holds 1.74 electrons, and the two across it 1.88 each on average. These counts move charge from anions to cations, so they compare only between sites with like neighbours, and to about 0.03 electron. In our tests an imbalance of under 0.2 electron followed the gradient poorly."]}, "run_times": {"this_property": ["r²SCAN+rVV10 single point with electric field gradients (10 atoms, 5×5×5 k-mesh): 51 s on 4 vCPUs (Intel Xeon).", "r²SCAN+rVV10 single point (10 atoms, 5×5×5 k-mesh): 63 s on 4 vCPUs (Intel Xeon).", "Together these used 7.6 vCPU-minutes."]}}